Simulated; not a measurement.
{"step": "MoBr4* → MoBr3* + Br*", "face": "β-Mo₂N(001)", "method": "r²SCAN+rVV10 single points in two plane-wave PAW programs, our DFT code and VASP 6.6.1 (at 600 eV, mostly on its GW or hard potentials, with real-space projectors and from a rough start in RPBE), on a saddle and the minima on its two sides, as rev-vdW-DF2 made them from a learned potential's path. They share the slab of 108 atoms, the k-mesh and the smearing. Both values are without spin, so that they can be compared. rev-vdW-DF2 found no moment at the saddle, though r²SCAN may have a lower, magnetic state. The minima needn't be the lowest states of the reactants and products, and a star marks what is adsorbed. This tests the programs, and says nothing of the functional's own error.", "bonded": {"before": "Mo to 3 Mo and 1 N; Br to 1 Mo (×4)", "top": "Mo to 3 Mo and 1 N; Br to 1 Mo (×4)", "after": "Mo to 3 Mo and 1 N; Br to 4 Mo; Br to 2 Mo; Br to 1 Mo (×2)"}, "top_above_the_minimum_before_it_eV": {"our DFT code": 0.054, "VASP": 0.056, "difference": "0.002 eV, of values near zero"}, "top_above_the_minimum_after_it_eV": {"our DFT code": 0.348, "VASP": 0.342, "difference": "0.006 eV, 1.7% of their mean size"}, "run_times": ["r²SCAN+rVV10 single point on a slab in our DFT code, with a search for lower electronic states, 3 runs (113 atoms): 183 to 637 s each on 16 vCPUs (AMD EPYC, Intel Xeon)."]}